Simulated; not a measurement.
{"formula": "Gd3AsSe2", "space_group": "Immm", "property": "relaxed structure and formation energy", "method": {"name": "r²SCAN", "program": "dft", "known_error": "On compounds other than oxides and halides in our tests, it missed measured formation enthalpies by 0.06 eV per atom and volumes by 1.6% on average. Its competing phases and elements may have used any of our builds. Put on one zero, their energies agreed within 0.13 meV per atom in nine of ten, but about one magnetic run in fifty ended in another state."}, "notes": ["A learned potential took the relaxation's first steps, and DFT finished it. No distortion of lower symmetry was looked for, except any that an order of spins or orbitals brings, so the crystal may be unstable against one.", "The hull is built from a list of measured and predicted phases of these elements, in the same method. Most of those were relaxed by a learned potential and then loosely by DFT, which in a few left the potential's cell as it was.", "The states at the Fermi level are averaged over about 0.1 eV.", "A label such as Gd1 counts that element's sites, in the structure's order.", "Our list of phases has no other structure of this formula, so none was compared.", "r²SCAN can choose the wrong magnetic order in a metal."], "caution": "Some of these results are doubtful; see the notes after them.", "values": {"formation_energy_eV_per_atom": -1.985, "energy_above_hull_meV_per_atom": 0, "cohesive_energy_eV_per_atom": 5.32, "band_gap_eV": 0.0, "states_at_fermi_level_per_eV_per_atom": 0.45, "unenhanced_sommerfeld_coefficient_mJ_per_K2_per_mol_of_atoms": 1.06, "density_g_per_cm3": 7.81, "volume_Å3_per_atom": 24.97, "magnetic_order": "antiferromagnetic", "kind_of_order_is_decided_in_this_method": true, "net_moment_μB_per_formula_unit": 0.0, "dimensions_of_bonding": 3, "is_polar": false, "nearest_neighbours_Å": {"Gd–As": 2.87, "Gd–Se": 2.92}, "neighbours": {"Gd1": "2 As at 2.92 Å and 4 Se at 2.94 Å [GdAs₂Se₄ octahedron]", "Gd2": "2 As at 2.87 Å and 4 Se (2 at 2.92 and 2 at 2.97 Å) [GdAs₂Se₄ octahedron]", "As": "6 Gd (4 at 2.87 and 2 at 2.92 Å)", "Se": "6 Gd (2 at 2.92, 2 at 2.94 and 2 at 2.97 Å)"}, "shortest_distances_of_other_pairs_Å": {"Gd–Gd": 3.97}, "lowest_mixture_of_other_formulas": [{"formula": "Gd10As3Se7", "space_group": "C2/m", "share_of_atoms": 0.556, "formation_energy_eV_per_atom": -1.99, "structure_is_by_analogy": true}, {"formula": "Gd8As3Se5", "space_group": "R-3m", "share_of_atoms": 0.444, "formation_energy_eV_per_atom": -1.977, "structure_is_by_analogy": true}], "energy_above_that_mixture_meV_per_atom": -1}, "structure": {"cell": {"a": 4.141, "b": 5.836, "c": 12.402}, "sites": [["Gd", "2a", 0, 0, 0], ["Gd", "4i", 0, 0, 0.3399], ["As", "2d", 0.5, 0, 0.5], ["Se", "4j", 0.5, 0, 0.1681]], "relaxed_in": "r²SCAN", "before_relaxation": {"source": "a guess, made by putting other elements into another crystal's structure, and relaxing or resizing it with learned potentials", "space_group": "Immm", "cell": {"a": 4.125, "b": 5.831, "c": 12.433}, "sites": [["Gd", "2a", 0, 0, 0], ["Gd", "4i", 0, 0, 0.3397], ["As", "2d", 0.5, 0, 0.5], ["Se", "4j", 0.5, 0, 0.1683]]}}, "notes_on_the_results": {"notes": ["Through its 2 As and 4 Se, each Gd shares edges with 12 Gd, and corners with 6 Gd (Gd–As/Se–Gd 176 to 180°).", "The formation energy is relative to ferromagnetic hcp Gd, black As (not its usual form) and trigonal Se.", "The relaxed crystal is itself among the listed phases, one built by analogy with a form of Y₃AsSe₂.", "In its magnetic order, a distortion strains the crystal by up to 0.2%, which is averaged out in the structure that is given."]}, "run_times": {"relaxation_and_ground_state": ["The learned potential PET-OMat, first guess at the structure, which DFT may not use (6 atoms): 9 s on 4 vCPUs (AMD EPYC).", "r²SCAN single point, 8 runs (6 atoms, spin-polarised): from 15 s (64 k-points) to 45 s (576 k-points) on 4 vCPUs (Intel Xeon), summing to 3.6 min.", "r²SCAN single point, 10 runs (12 atoms, spin-polarised): from 10 s (216 k-points, light settings) to 29 s (288 k-points) on 16 vCPUs (Intel Xeon), summing to 2.8 min.", "r²SCAN relaxation, 2 runs (spin-polarised, 5 steps): 15 s (6 atoms, 243 k-points) and 54 s (12 atoms, 288 k-points) on 16 vCPUs (Intel Xeon).", "r²SCAN single point with band energies (12 atoms, 288 k-points, bands at 241 k-points, spin-polarised): 71 s on 16 vCPUs (Intel Xeon).", "Together these used 98 vCPU-minutes."]}}